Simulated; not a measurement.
{"series": "The wires of Rh (fcc) along [111]", "what_changes": "the diameter, and with it the cross-section's shape and any surplus element", "about": "These values are gathered from the members' own records, and the series may have further members that aren't given here. A pair of members is compared in the methods that have both. The methods disagree on it if two put it in opposite orders, each by more than any stated margin, and it's otherwise too close to tell if one is within that margin. Signs are counted likewise. A percentage is null where the mean size is within the margin. Agreement between methods doesn't show that they're right.", "quantities": [{"quantity": "the ballistic conductance per area along [111], in 1/(fΩ m²)", "methods_and_checks": ["Plane-wave DFT in VASP, for perfect, free-standing cuts through the crystal, relaxed in r²SCAN in their shortest repeat, and scaled to each other method's lattice. Sizes are nominal. The ballistic conductance counts the open channels at 300 K, and isn't a resistivity. It hasn't been checked against measurements."], "members": [{"member": "0.43 nm, of Rh7", "note": "It has moments in r²SCAN, unlike the bulk in these runs. r²SCAN tends to overestimate a metal's moments, so they may be too large or spurious. The methods differ by over half on the largest moment, which is part of their spread. In PBEsol a start from larger moments didn't settle or gave no result. In RPBE two starts ended in different states of the spins. ", "r²SCAN": 1.34, "PBEsol": 0.585, "RPBE": 1.42}, {"member": "0.56 nm, of Rh12", "note": "A start with moments didn't settle or gave no result, so a lower magnetic state may be missed. It has moments in r²SCAN, unlike the bulk in these runs. r²SCAN tends to overestimate a metal's moments, so they may be too large or spurious. In r²SCAN two starts ended in different states of the spins, and this is the lowest that we found.", "r²SCAN": 0.915, "PBEsol": 1.04, "RPBE": 0.859}, {"member": "0.80 nm, of Rh24", "note": "It has moments in r²SCAN, unlike the bulk in these runs. r²SCAN tends to overestimate a metal's moments, so they may be too large or spurious. In r²SCAN the conductance changes by over half within 0.1 eV of the chemical potential, so a small error in the levels would move it much.", "r²SCAN": 0.53, "PBEsol": 0.796, "RPBE": 0.709}, {"member": "1.06 nm, of Rh42", "note": "It has moments in r²SCAN, unlike the bulk in these runs. r²SCAN tends to overestimate a metal's moments, so they may be too large or spurious. The methods differ by over half on the largest moment, which is part of their spread.", "r²SCAN": 0.421, "PBEsol": 0.5, "RPBE": 0.425}], "agreement": {"margin": 0.07, "all methods": {"on_each_member's_sign": {"agree": 4, "disagree": 0}, "on_each_pair's_order": {"agree": 4, "disagree": 2}}, "PBEsol against r²SCAN": {"on_each_member's_sign": {"agree": 4, "disagree": 0}, "on_each_pair's_order": {"agree": 4, "disagree": 2}, "mean_difference": -0.0713, "mean_absolute_difference_as_percent_of_the_mean_size": 38.2, "mean_absolute_difference_in_changes_between_members_as_percent_of_their_mean_size": 98.9}, "RPBE against r²SCAN": {"on_each_member's_sign": {"agree": 4, "disagree": 0}, "on_each_pair's_order": {"agree": 6, "disagree": 0}, "mean_difference": 0.0517, "mean_absolute_difference_as_percent_of_the_mean_size": 10.0, "mean_absolute_difference_in_changes_between_members_as_percent_of_their_mean_size": 24.9}}}, {"quantity": "the excess energy over the bulk and any surplus element, for the nominal surface, in J/m²", "methods_and_checks": ["Plane-wave DFT in VASP, for perfect, free-standing cuts through the crystal, relaxed in r²SCAN in their shortest repeat, and scaled to each other method's lattice. Sizes are nominal. The ballistic conductance counts the open channels at 300 K, and isn't a resistivity. It hasn't been checked against measurements."], "members": [{"member": "0.43 nm, of Rh7", "note": "It has moments in r²SCAN, unlike the bulk in these runs. r²SCAN tends to overestimate a metal's moments, so they may be too large or spurious. The methods differ by over half on the largest moment, which is part of their spread. In PBEsol a start from larger moments didn't settle or gave no result. In RPBE two starts ended in different states of the spins. ", "r²SCAN": 2.71, "PBEsol": 3.09, "RPBE": 2.27}, {"member": "0.56 nm, of Rh12", "note": "A start with moments didn't settle or gave no result, so a lower magnetic state may be missed. It has moments in r²SCAN, unlike the bulk in these runs. r²SCAN tends to overestimate a metal's moments, so they may be too large or spurious. In r²SCAN two starts ended in different states of the spins, and this is the lowest that we found.", "r²SCAN": 2.67, "PBEsol": 3.14, "RPBE": 2.28}, {"member": "0.80 nm, of Rh24", "note": "It has moments in r²SCAN, unlike the bulk in these runs. r²SCAN tends to overestimate a metal's moments, so they may be too large or spurious. In r²SCAN the conductance changes by over half within 0.1 eV of the chemical potential, so a small error in the levels would move it much.", "r²SCAN": 2.73, "PBEsol": 3.02, "RPBE": 2.22}, {"member": "1.06 nm, of Rh42", "note": "It has moments in r²SCAN, unlike the bulk in these runs. r²SCAN tends to overestimate a metal's moments, so they may be too large or spurious. The methods differ by over half on the largest moment, which is part of their spread.", "r²SCAN": 2.73, "PBEsol": 3.03, "RPBE": 2.25}], "agreement": {"margin": 0.03, "all methods": {"on_each_member's_sign": {"agree": 4, "disagree": 0}, "on_each_pair's_order": {"agree": 0, "disagree": 3, "too_close_to_tell": 3}}, "PBEsol against r²SCAN": {"on_each_member's_sign": {"agree": 4, "disagree": 0}, "on_each_pair's_order": {"agree": 0, "disagree": 3, "too_close_to_tell": 3}, "mean_difference": 0.36, "mean_absolute_difference_as_percent_of_the_mean_size": 13.3, "mean_absolute_difference_in_changes_between_members_as_percent_of_their_mean_size": 310.0}, "RPBE against r²SCAN": {"on_each_member's_sign": {"agree": 4, "disagree": 0}, "on_each_pair's_order": {"agree": 0, "disagree": 1, "too_close_to_tell": 5}, "mean_difference": -0.455, "mean_absolute_difference_as_percent_of_the_mean_size": 16.8, "mean_absolute_difference_in_changes_between_members_as_percent_of_their_mean_size": 200.0}}}]}